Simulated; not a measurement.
{"material": "Pnma LaScO₃(001) on Imma NiFe₂O₄(100) [spinel (110)]", "family": "junctions of semiconductors and insulators", "design": {"substrate": "NiFe2O4", "film": "LaScO3", "fit": 1}, "method": "One abrupt interface between two stoichiometric slabs in vacuum, at 0 K, with the film strained to the substrate. Indices are on the axes of each space group's standard setting. Each crystal was relaxed beforehand in r²SCAN+rVV10 in VASP. The learned potential PET-MAD ranked its faces and endings, and with D3 chose the arrangement, and but for magnetic metals and some other magnets set the film's thinning and inner displacements and each slab's far face, which DFT holds as they are. r²SCAN+rVV10 in our DFT code (PAW, 480 eV, dipole correction) relaxed up to 6 Å on each side of the interface, and the same atoms of each slab alone, for up to three pairs of endings. The values are those of the pair with the highest work of separation less the cost of its two cuts, which is the potential's less what the bare slabs gain in DFT. Band edges are those of the unstrained bulk crystals in HSE06, plus any spin–orbit shift from r²SCAN in VASP, lined up by the atoms' potentials in each slab's middle, and followed to the interface along any field there.", "check_against_measurements": {"summary": "The valence offsets were compared with published measurements on 103 pairs, whatever face was measured, and the conduction offsets on 40, many of them derived from measured gaps. They were 0.91 and 0.93 eV off (root mean square). Half of the valence offsets were within 0.38 eV, but 19 missed by over 1 eV, and the worst by 3.9 eV. Sorted afterwards, those with a face that is said to be made neutral by a partly filled plane, or with a warning of a field, did no better than predicting no change, and those with a gap of over 6 eV were about 1.2 eV off. The work and the dipole are unchecked. About a fifth of the library was added after this comparison: most of its magnets, ordered alloys and semimetals, every crystal of over 24 atoms, and those with Pr, Nd or a noble gas.", "properties": {"valence offset": {"bar": "missed, with a mean error in a change of 0.92 eV, against a bar of 0.35 and 1.76 for predicting no change", "least_change_taken_as_resolved": "0.95 eV"}, "conduction offset": {"bar": "missed, with a mean error in a change of 0.70 eV, against a bar of 0.35 and 1.42 for predicting no change", "least_change_taken_as_resolved": "0.95 eV"}}}, "warnings": ["HSE06 can miss a magnet's gap by over 1 eV. It makes those of iron(III)'s and chromium(III)'s oxides too wide, and those of manganese(II)'s compounds too narrow.", "NiFe₂O₄ is an ordered cell, which stands for a crystal whose mixed atoms are usually disordered.", "Nothing tests how far the two crystals would react in time, or whether this interface could be grown. Other faces, endings or oxygen contents can give very different values."], "caution": "Some of these results are doubtful; see the notes after them.", "substrate": {"formula": "NiFe2O4", "space_group": "Imma", "lattice_lengths_A": [5.864, 5.865, 8.24], "face": "(100)", "cells_in_the_ending": 1, "outer_planes_before_relaxing": "FeO₂, Ni₂Fe₂O₄ at 1.5 Å, Fe₂O₄ at 3.0 Å (the cut goes through a plane of Fe₂O₄, and leaves it partly filled, with FeO₂)", "on_the_relaxed_bare_face": "each element's outermost atom lies at a depth of 0.0 Å for O, 0.2 Å for Fe and 1.5 Å for Ni", "hse06_gap_eV": 2.51, "r2scan_rvv10_gap_without_spin_orbit_coupling_eV": 0.65, "spin_orbit_coupling_included": false, "bare_ionisation_energy_eV": 6.81, "bare_electron_affinity_eV": 4.3}, "film": {"formula": "LaScO3", "space_group": "Pnma", "lattice_lengths_A": [5.786, 8.083, 5.672], "face": "(001)", "cells_in_the_ending": 1, "outer_planes_before_relaxing": "O₂, O at 0.6 Å, La₂Sc₂ at 1.2 Å, O at 1.7 Å", "on_the_relaxed_bare_face": "each element's outermost atom lies at a depth of 0.0 Å for O, 0.8 Å for La and 0.9 Å for Sc", "note": "The lattice lengths are the unstrained crystal's, and the bare levels the strained film's.", "hse06_gap_eV": 5.84, "r2scan_rvv10_gap_without_spin_orbit_coupling_eV": 4.51, "spin_orbit_coupling_included": true, "bare_ionisation_energy_eV": 6.49, "bare_electron_affinity_eV": 0.65}, "fit": "1 cell of LaScO₃(001) on 1 of NiFe₂O₄(100), with [100] along [010], in 48.3 Å² and 182 atoms; the film is strained by +1.9% and +1.4% in the plane and −1.2% along its normal", "values": {"valence_offset_eV": -1.18, "conduction_offset_eV": 2.14, "work_of_separation_J_per_m2": 2.59, "shortest_distance_across_A": 1.89, "interface_dipole_eV": -1.51, "alignment": "straddling (type I), with the lower conduction edge in NiFe₂O₄ and the higher valence edge in NiFe₂O₄"}, "standard_errors": {}, "definitions": {"valence_offset_eV": "The film's valence edge less the substrate's.", "conduction_offset_eV": "The film's conduction edge less the substrate's.", "work_of_separation_J_per_m2": "The energy to part the interface into two relaxed slabs, with the film still strained.", "shortest_distance_across_A": "The shortest distance between an atom of the substrate and one of the film.", "interface_dipole_eV": "How far joining raises the film's levels against the substrate's, from where a common vacuum level puts them."}, "search": ["the learned potential PET-MAD, with D3's dispersion, relaxed 30 placings of 2 pairs of endings, and has a work of separation of 2.79 J/m² for this one", "NiFe₂O₄ ends, before relaxing and in one cell of its face, in FeO₂, Ni₂Fe₂O₄ at 1.5 Å, Fe₂O₄ at 3.0 Å (the cut goes through a plane of Fe₂O₄, and leaves it partly filled, with FeO₂)", "LaScO₃ ends, before relaxing and in one cell of its face, in O₂, O at 0.6 Å, La₂Sc₂ at 1.2 Å, O at 1.7 Å", "NiFe₂O₄'s indices are on its ordered cell's axes, and its (100) is the (110) face of its parent spinel", "the potential has no spin, and was given Mg in place of Ni and Ga in place of Fe"], "other_endings": ["in the same DFT with LaScO₃ ending in O, O at 0.5 Å, O at 1.1 Å, La₂Sc₂ at 1.7 Å (the cut goes through a plane of O₂, and leaves it partly filled, with O), which ranks 0.12 J/m² behind: valence offset −1.15 eV, conduction offset +2.18 eV, dipole −1.51 eV and work of separation 2.59 J/m², with a bare ionisation energy of 6.45 eV for LaScO₃ and O–Fe nearest across (its joined cell's furthest atom, of O, moved 2.98 Å; less sure, for a rearranged joined cell and a rearranged bare slab)"], "bonding": "shortest distance across 1.89 Å (O–Fe, the film's atom first); contacts within 1.17 times their covalent radii and 0.7 Å of both atoms' shortest: O–Fe 4.1 per nm² at 1.89–1.91 Å, Sc–O 4.1 per nm² at 2.02–2.06 Å, O–Ni 2.1 per nm² at 2.17 Å, La–O 2.1 per nm² at 2.51 Å", "magnetism": ["bulk NiFe₂O₄ is ferrimagnetic, with 1.5 µB on Ni, 4.0 µB on Fe and 3.8 µB on Fe (opposed) and 2.0 µB for each formula unit, which came lowest from 7 collinear starts in VASP's r²SCAN before it was relaxed, by 57 meV for each magnetic atom; longer and non-collinear orders weren't tried, and the real crystal's may differ", "in our DFT code's spheres, which differ from VASP's, its magnetic atoms nearest the interface have 3.6 µB on Fe, against 3.4 µB on Fe at the bare face; inside the slab they have 3.5 to 3.8 µB on Fe and 1.6 µB on Ni", "with spins started as in the bulk, the joined cell has 32.0 µB, and its parts 32.0"], "moments_of_the_structures_atoms_bohr_magnetons": [0.06, 3.33, 0.25, 1.54, 1.54, -3.25, -3.5, 0.04, 0.06, 0.04, 0.06, 0.04, 0.11, 3.68, 3.72, -0.02, 0.1, 1.55, 1.55, -3.53, -3.49, 0.12, 0.06, 0.12, 0.06, 0.04, 0.04, 3.8, 3.8, 0.04, 0.02, 1.55, 1.55, -3.53, -3.53, 0.1, 0.11, 0.1, 0.11, 0.04, 0.04, 3.81, 3.81, 0.04, 0.04, 1.55, 1.55, -3.53, -3.53, 0.11, 0.1, 0.11, 0.1, 0.04, 0.04, 3.81, 3.81, 0.04, 0.04, 1.55, 1.55, -3.53, -3.53, 0.11, 0.11, 0.11, 0.1, 0.04, 0.04, 3.81, 3.81, 0.04, 0.04, 1.55, 1.55, -3.52, -3.53, 0.1, 0.11, 0.1, 0.11, 0.03, 0.05, 3.81, 3.8, 0.04, 0.04, 1.55, 1.55, -3.54, -3.51, 0.13, 0.08, 0.13, 0.07, 0.05, 0.01, 3.75, 3.73, 0.08, 0.04, 1.57, 1.58, -3.52, -3.48, 0.0, 0.07, 0.02, 0.16, 0.22, 3.55, -0.0, -0.0, -0.0, -0.0, 0.0, -0.0, 0.0, 0.0, 0.0, 0.0, 0.0, 0.0, 0.0, 0.0, 0.0, -0.0, -0.0, 0.0, 0.0, -0.0, -0.0, 0.0, 0.0, -0.0, 0.0, -0.0, 0.0, 0.0, 0.0, 0.0, 0.0, -0.0, 0.0, 0.0, 0.0, 0.0, 0.0, 0.0, 0.0, 0.0, 0.0, 0.0, 0.0, 0.0, 0.0, 0.0, -0.0, 0.0, 0.0, -0.0, 0.0, 0.0, 0.0, 0.0, 0.0, 0.0, -0.0, 0.0, 0.0, 0.0, 0.01, -0.0, 0.0, 0.0, 0.01, 0.01, -0.01, -0.0, 0.16, -0.14, 0.09], "structure": {"cell_A": [[5.865, 0.0, 0.0], [0.0, 8.24, 0.0], [0.0, 0.0, 56.0]], "symbols": "O Fe O Ni Ni Fe Fe O O O O O O Fe Fe O O Ni Ni Fe Fe O O O O O O Fe Fe O O Ni Ni Fe Fe O O O O O O Fe Fe O O Ni Ni Fe Fe O O O O O O Fe Fe O O Ni Ni Fe Fe O O O O O O Fe Fe O O Ni Ni Fe Fe O O O O O O Fe Fe O O Ni Ni Fe Fe O O O O O O Fe Fe O O Ni Ni Fe Fe O O O O O Fe O O O O La Sc Sc La O O O O O O La Sc Sc La O O O O O O La Sc Sc La O O O O O O La Sc Sc La O O O O O O La Sc Sc La O O O O O O La Sc Sc La O O O O O O La Sc Sc La O O O", "substrate_atoms": 112, "positions_from_the_learned_potential_A": [[1.46, 0.15, 6.67], [1.47, 1.89, 6.92], [1.47, 3.67, 6.77], [2.81, 4.22, 8.19], [0.12, 4.22, 8.19], [4.4, 1.18, 8.62], [1.46, 7.28, 8.16], [2.94, 6.17, 8.27], [2.91, 2.11, 8.27], [5.85, 6.17, 8.27], [0.02, 2.11, 8.27], [4.4, 4.18, 9.49], [1.46, 4.0, 9.67], [4.4, 6.18, 9.5], [1.46, 2.09, 9.77], [4.4, 8.12, 9.8], [1.47, 0.17, 9.74], [0.02, 8.2, 11.18], [2.91, 8.2, 11.18], [1.47, 5.12, 11.16], [4.4, 3.23, 11.12], [0.06, 2.06, 11.16], [5.75, 6.16, 11.16], [2.88, 2.06, 11.16], [3.04, 6.16, 11.16], [1.47, 0.07, 12.56], [4.4, 8.17, 12.56], [1.47, 2.06, 12.62], [4.4, 6.18, 12.62], [1.47, 4.05, 12.68], [4.4, 4.19, 12.68], [2.93, 4.12, 14.09], [5.87, 4.12, 14.09], [4.4, 1.01, 14.09], [1.47, 7.23, 14.09], [3.01, 6.16, 14.09], [2.85, 2.08, 14.09], [5.79, 6.16, 14.09], [0.08, 2.08, 14.09], [4.4, 4.19, 15.5], [1.47, 4.05, 15.5], [4.4, 6.18, 15.55], [1.47, 2.06, 15.55], [4.4, 8.17, 15.61], [1.47, 0.07, 15.61], [0.0, 0.0, 17.02], [2.93, 0.0, 17.02], [1.47, 5.13, 17.02], [4.4, 3.11, 17.02], [0.08, 2.04, 17.02], [5.79, 6.2, 17.02], [2.85, 2.04, 17.02], [3.01, 6.2, 17.02], [1.47, 0.07, 18.43], [4.4, 8.17, 18.43], [1.47, 2.06, 18.48], [4.4, 6.18, 18.48], [1.47, 4.05, 18.54], [4.4, 4.19, 18.54], [2.93, 4.12, 19.95], [0.0, 4.12, 19.95], [4.4, 1.01, 19.95], [1.47, 7.23, 19.95], [3.01, 6.16, 19.95], [2.85, 2.08, 19.95], [5.79, 6.16, 19.95], [0.08, 2.08, 19.95], [4.4, 4.19, 21.36], [1.47, 4.05, 21.36], [4.4, 6.18, 21.42], [1.47, 2.06, 21.42], [4.4, 8.17, 21.47], [1.47, 0.07, 21.47], [0.0, 0.0, 22.88], [2.93, 0.0, 22.88], [1.47, 5.13, 22.88], [4.4, 3.11, 22.88], [0.08, 2.04, 22.88], [5.79, 6.2, 22.88], [2.85, 2.04, 22.88], [3.01, 6.2, 22.88], [1.47, 0.07, 24.29], [4.4, 8.17, 24.29], [1.47, 2.06, 24.35], [4.4, 6.18, 24.35], [1.47, 4.05, 24.41], [4.4, 4.19, 24.41], [2.92, 4.11, 25.8], [0.0, 4.11, 25.8], [4.4, 0.98, 25.81], [1.47, 7.3, 25.83], [3.01, 6.19, 25.78], [2.84, 2.05, 25.82], [5.79, 6.19, 25.82], [0.1, 2.05, 25.85], [4.4, 4.27, 27.19], [1.45, 4.0, 27.25], [4.38, 6.23, 27.19], [1.47, 2.06, 27.38], [4.42, 8.14, 27.34], [1.47, 0.09, 27.39], [0.05, 8.23, 28.79], [2.94, 0.08, 28.78], [1.45, 4.99, 28.78], [4.38, 3.08, 28.61], [0.05, 2.04, 28.81], [5.83, 6.16, 28.83], [2.87, 2.07, 28.72], [2.94, 6.18, 28.62], [4.47, 7.99, 30.11], [4.23, 6.03, 29.94], [4.55, 4.13, 30.14], [5.34, 4.32, 49.32], [5.33, 8.13, 49.33], [3.59, 2.11, 48.74], [0.54, 6.23, 48.54], [3.53, 0.07, 48.41], [3.53, 4.15, 48.41], [0.17, 2.11, 48.59], [3.06, 6.23, 48.24], [1.62, 3.73, 47.39], [1.62, 0.48, 47.39], [4.44, 3.88, 46.68], [4.44, 0.33, 46.68], [0.18, 6.23, 46.26], [3.02, 2.11, 45.83], [0.42, 0.05, 45.71], [0.42, 4.17, 45.71], [3.62, 6.23, 45.61], [0.61, 2.11, 45.17], [2.12, 4.64, 44.55], [2.12, 7.81, 44.55], [5.08, 4.61, 44.04], [5.07, 7.84, 44.04], [3.54, 2.11, 43.46], [0.68, 6.23, 42.99], [3.34, 0.04, 42.91], [3.34, 4.17, 42.91], [0.13, 2.11, 42.83], [3.14, 6.23, 42.35], [1.6, 3.72, 41.77], [1.6, 0.49, 41.77], [4.53, 3.72, 41.24], [4.53, 0.49, 41.24], [0.21, 6.23, 40.66], [3.06, 2.11, 40.19], [0.41, 0.04, 40.11], [0.4, 4.17, 40.1], [3.61, 6.23, 40.02], [0.6, 2.11, 39.55], [2.14, 4.62, 38.97], [2.14, 7.84, 38.97], [5.08, 4.61, 38.44], [5.07, 7.84, 38.44], [3.54, 2.11, 37.86], [0.68, 6.23, 37.38], [3.34, 0.04, 37.3], [3.34, 4.17, 37.3], [0.13, 2.11, 37.22], [3.14, 6.23, 36.75], [1.6, 3.72, 36.16], [1.6, 0.49, 36.17], [4.53, 3.68, 35.66], [4.54, 0.53, 35.67], [0.19, 6.23, 35.07], [3.01, 2.11, 34.62], [0.38, 0.11, 34.5], [0.39, 4.11, 34.49], [3.66, 6.22, 34.41], [0.65, 2.1, 33.9], [2.13, 4.57, 33.42], [2.1, 7.82, 33.38], [5.07, 4.61, 32.9], [5.03, 7.85, 32.94], [3.13, 2.1, 32.12], [0.81, 6.3, 31.92], [3.39, 0.07, 31.78], [3.4, 4.11, 31.84], [0.74, 2.18, 31.2], [3.26, 6.18, 31.55], [1.59, 4.28, 30.5], [1.58, 0.1, 30.49]], "relaxed_positions_A": [[1.46, 0.15, 6.67], [1.47, 1.89, 6.92], [1.47, 3.67, 6.77], [2.81, 4.22, 8.19], [0.12, 4.22, 8.19], [4.4, 1.18, 8.62], [1.46, 7.28, 8.16], [2.94, 6.17, 8.27], [2.91, 2.11, 8.27], [5.85, 6.17, 8.27], [0.02, 2.11, 8.27], [4.4, 4.18, 9.49], [1.46, 4.0, 9.67], [4.4, 6.18, 9.5], [1.46, 2.09, 9.77], [4.4, 8.12, 9.8], [1.47, 0.17, 9.74], [0.02, 8.2, 11.18], [2.91, 8.2, 11.18], [1.47, 5.12, 11.16], [4.4, 3.23, 11.12], [0.06, 2.06, 11.16], [5.75, 6.16, 11.16], [2.88, 2.06, 11.16], [3.04, 6.16, 11.16], [1.47, 0.07, 12.56], [4.4, 8.17, 12.56], [1.47, 2.06, 12.62], [4.4, 6.18, 12.62], [1.47, 4.05, 12.68], [4.4, 4.19, 12.68], [2.93, 4.12, 14.09], [5.87, 4.12, 14.09], [4.4, 1.01, 14.09], [1.47, 7.23, 14.09], [3.01, 6.16, 14.09], [2.85, 2.08, 14.09], [5.79, 6.16, 14.09], [0.08, 2.08, 14.09], [4.4, 4.19, 15.5], [1.47, 4.05, 15.5], [4.4, 6.18, 15.55], [1.47, 2.06, 15.55], [4.4, 8.17, 15.61], [1.47, 0.07, 15.61], [0.0, 0.0, 17.02], [2.93, 0.0, 17.02], [1.47, 5.13, 17.02], [4.4, 3.11, 17.02], [0.08, 2.04, 17.02], [5.79, 6.2, 17.02], [2.85, 2.04, 17.02], [3.01, 6.2, 17.02], [1.47, 0.07, 18.43], [4.4, 8.17, 18.43], [1.47, 2.06, 18.48], [4.4, 6.18, 18.48], [1.47, 4.05, 18.54], [4.4, 4.19, 18.54], [2.93, 4.12, 19.95], [0.0, 4.12, 19.95], [4.4, 1.01, 19.95], [1.47, 7.23, 19.95], [3.01, 6.16, 19.95], [2.85, 2.08, 19.95], [5.79, 6.16, 19.95], [0.08, 2.08, 19.95], [4.4, 4.19, 21.36], [1.47, 4.05, 21.36], [4.4, 6.18, 21.42], [1.47, 2.06, 21.42], [4.4, 8.17, 21.47], [1.47, 0.07, 21.47], [0.0, 0.0, 22.88], [2.93, 0.0, 22.88], [1.47, 5.13, 22.88], [4.4, 3.11, 22.88], [0.08, 2.04, 22.88], [5.79, 6.2, 22.88], [2.85, 2.04, 22.88], [3.01, 6.2, 22.88], [1.47, 0.07, 24.29], [4.4, 8.17, 24.29], [1.47, 2.06, 24.35], [4.4, 6.18, 24.35], [1.47, 4.05, 24.41], [4.4, 4.19, 24.41], [2.93, 4.11, 25.81], [0.01, 4.1, 25.81], [4.4, 1.02, 25.82], [1.48, 7.26, 25.83], [3.01, 6.17, 25.8], [2.85, 2.07, 25.82], [5.82, 6.17, 25.81], [0.09, 2.07, 25.83], [4.4, 4.22, 27.19], [1.45, 4.02, 27.24], [4.43, 6.21, 27.19], [1.49, 2.05, 27.42], [4.43, 8.16, 27.35], [1.49, 0.06, 27.38], [0.08, 8.23, 28.8], [2.94, 0.03, 28.79], [1.44, 5.0, 28.8], [4.39, 3.05, 28.64], [0.07, 2.02, 28.82], [5.83, 6.18, 28.83], [2.89, 2.03, 28.72], [2.9, 6.18, 28.61], [4.5, 8.08, 30.11], [4.21, 6.07, 29.93], [4.54, 4.16, 30.14], [5.32, 4.33, 49.32], [5.32, 8.13, 49.33], [3.57, 2.11, 48.75], [0.52, 6.24, 48.55], [3.51, 0.07, 48.42], [3.51, 4.15, 48.41], [0.15, 2.11, 48.6], [3.05, 6.23, 48.25], [1.6, 3.73, 47.39], [1.6, 0.48, 47.4], [4.42, 3.88, 46.68], [4.42, 0.33, 46.68], [0.17, 6.23, 46.27], [3.0, 2.11, 45.83], [0.41, 0.05, 45.71], [0.41, 4.17, 45.71], [3.6, 6.23, 45.61], [0.59, 2.11, 45.18], [2.1, 4.65, 44.56], [2.1, 7.81, 44.56], [5.06, 4.61, 44.05], [5.05, 7.84, 44.05], [3.52, 2.11, 43.47], [0.66, 6.23, 43.0], [3.32, 0.05, 42.91], [3.32, 4.17, 42.91], [0.11, 2.11, 42.83], [3.12, 6.23, 42.36], [1.58, 3.72, 41.78], [1.58, 0.5, 41.78], [4.51, 3.72, 41.25], [4.52, 0.5, 41.25], [0.19, 6.23, 40.67], [3.04, 2.11, 40.19], [0.39, 0.05, 40.11], [0.39, 4.17, 40.11], [3.6, 6.23, 40.03], [0.59, 2.11, 39.56], [2.12, 4.62, 38.98], [2.12, 7.84, 38.98], [5.06, 4.61, 38.44], [5.05, 7.84, 38.45], [3.52, 2.11, 37.86], [0.66, 6.23, 37.39], [3.32, 0.05, 37.31], [3.32, 4.17, 37.31], [0.11, 2.11, 37.23], [3.12, 6.23, 36.75], [1.58, 3.72, 36.17], [1.58, 0.5, 36.18], [4.51, 3.7, 35.65], [4.51, 0.51, 35.66], [0.2, 6.23, 35.03], [3.0, 2.11, 34.62], [0.37, 0.11, 34.5], [0.37, 4.12, 34.5], [3.64, 6.23, 34.42], [0.62, 2.11, 33.88], [2.12, 4.58, 33.42], [2.1, 7.85, 33.38], [5.06, 4.6, 32.89], [5.04, 7.88, 32.9], [3.12, 2.1, 32.12], [0.79, 6.28, 31.93], [3.37, 0.08, 31.76], [3.37, 4.11, 31.83], [0.68, 2.14, 31.25], [3.24, 6.2, 31.55], [1.57, 4.24, 30.55], [1.57, 0.08, 30.48]], "largest_force_eV_per_A": 0.043}, "notes_on_the_results": {"warnings": ["NiFe₂O₄'s bare levels, and so the dipole, are those of its partly filled plane, and may be far from a real surface's. So may the line-up, where the crystals hardly bond."]}, "run_times": ["structure search with the learned potential PET-MAD and D3 (182 atoms): 540 s on 16 vCPUs (AMD EPYC).", "r²SCAN+rVV10 potentials and edges of a bulk crystal in our DFT code, 2 runs (14 to 20 atoms): 11 to 14 s each on 16 vCPUs (AMD EPYC).", "HSE06 band edges of a bulk crystal in our DFT code (14 atoms): 34 s on 16 vCPUs (AMD EPYC).", "HSE06 band edges of a bulk crystal in our DFT code (20 atoms): 10 s on 60 vCPUs (AMD EPYC).", "r²SCAN+rVV10 relaxation of a slab in our DFT code, 5 runs (70 to 182 atoms): 67 to 3,154 s each on 16 vCPUs (Intel Xeon).", "r²SCAN+rVV10 single point of a slab in our DFT code, 2 runs (182 atoms): 373 to 421 s each on 60 vCPUs (Intel Xeon).", "r²SCAN+rVV10 single point of a slab in our DFT code, 3 runs (70 to 112 atoms): 58 to 417 s each on 16 vCPUs (Intel Xeon)."]}